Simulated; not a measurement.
{"series": "Thermal ALD on Ru(0001) from Ru(EtCp)2", "what_changes": "the co-reactant", "about": "These values are gathered from the members' own records, and the series may have further members that aren't given here. A pair of members is compared in the methods that have both. The methods disagree on it if two put it in opposite orders, each by more than any stated margin, and it's otherwise too close to tell if one is within that margin. Signs are counted likewise. A percentage is null where the mean size is within the margin. Agreement between methods doesn't show that they're right.", "quantities": [{"quantity": "the lowest temperature at which the film grows, limited or not, in K", "methods_and_checks": ["Our own mean-field simulations of thermal ALD on one face of the film, every 25 °C from 50 to 650 °C, with rate constants from plane-wave DFT: rev-vdW-DF2's structures and vibrations, and each functional's single points. Doses are 10 Pa of the precursor for 2 s and 100 Pa of each co-reactant for 10 s. optB88-vdW is close kin to rev-vdW-DF2, and RPBE has no dispersion, which can give a molecule a false barrier to landing. The model has only the film's own surface and buries free carbon only where a quantity says so, so it can miss the decomposition that ends a real window. It assumes that by-products never return, so that an uphill cycle can run, that a dose of Si or B limits itself, and that just one layer of a compound film can react in a cycle, and mixes freely. It also assumes that H and a co-reactant's own species don't crowd the precursor's, though in DFT's layers they do. Many windows rest on that, so a note gives rev-vdW-DF2's value with shared crowding where it differs. Each cycle has its own list of steps, whose choice can change a carbon-bearing precursor's growth hundreds of times, and decide whether there is any. A full layer can jam, since a step's products need their whole size in it, which can give a false lack of growth. Growth can be very sensitive to those sizes: making one residue 7% smaller cut one cycle's a hundredfold, and giving fragments that differ only in H their own sizes, in place of one, moved some onsets by over 200 K, in several functionals alike. Growth counts as the film's where it's near its composition, the precursor doesn't go on depositing with its residues, and no one foreign solid stays favoured, with over one atom a nm² of its foreign elements on the face, through all the doses (in unlimited growth, the precursor's) of the last cycle, or of most of the last ones where they swing. One usually is after some dose, so a real film may be impure. Growth doesn't count as self-limited where a longer dose of the precursor, or of a co-reactant with Al or Zn, was found to raise the deposit steeply, to several layers. All four functionals put every checked deposition from a halide, a carbonyl or RuO4 too far uphill, by about half of its enthalpy's mean size, so a lack of growth, or etching, may be false even where they agree. This model missed our pass mark against published processes (70% of each outcome right, and temperatures within 50 K, better than guessing their median and 75% in order). So did an earlier version, whose cases guided its changes. It ran at its own doses, on flat faces, and is fitted to no case, but wasn't built blind to any. Growth counted, self-limited or not, at any temperature that the paper tried, unless one foreign solid stayed favoured. The figures are rev-vdW-DF2's. Its new cases are too few for a pass. Of 6 processes that grew the metal, it grew it in 3, but all of those are just old cases with one more dose. In 6 that grew an oxide or a nitride, it grew no metal, but nothing else either. For 7 precursors, its temperatures of decomposition were a mean 219 K from the published ones (42% of the absolute temperature; +162 K with its sign), or 120 K (23%; +40 K) if their carbon can become graphite, against 85 K for guessing their median. Many of the published ones are only upper bounds, and one is disputed. On the old cases, which are no test of the changes, it grew the metal in 19 of the 24 that did (RPBE in 4, and rev-vdW-DF2 in 2 if every adsorbate crowds every other), and wrongly in 3 of the 11 that didn't. It was off by 78 K (16%; +58 K) in 18 lowest reported temperatures of growth, against 47 K for guessing, and by 267 K (50%; +255 K) in 8 of decomposition, or 126 K (24%; +37 K) with graphite, against 86 K. Temperatures outside 50 to 650 °C count as those ends, and without graphite 9 of the 15 precursors didn't decompose below 650 °C. Most of the processes that grew the metal burn the ligands of Ru, Rh or Ir, and none confirms the model's growth from a chloride, or of a silicide or an aluminide. The model also missed our pass mark on published processes for Co, Cu, Ni, Pt, W and four nitrides, with no silicide or aluminide among them. They were listed beforehand, but the model was then changed after runs on closely related cycles, and a few weren't calculated. In rev-vdW-DF2 it grew the metal in 13 of 15 that did (7 if every adsorbate crowds every other, and 4 in RPBE), though two of those were only a Cu precursor's own decomposition. The count stayed at 13 until more of nitrogen's steps were added, which made it 14, but that came after these results had been seen, so the gain is no test. It grew the metal in just 2 of 12 more that had been set aside as poorer tests. It grew a conducting nitride in 2 of 10 that did, and only from 450 °C. Of 28 that gave an oxide, another nitride or nothing, it wrongly grew the conductor in 11 (4 with that crowding), and nothing in 14. With O₂ or O₃ as the only co-reactant, all 12 processes of Co, Cu, Ni and W really gave oxides, but it gave the metal in 7. It was off by a mean 122 K (23% of the absolute temperature; +89 K with its sign) in 11 lowest reported temperatures of growth, most of all on the nitrides, against 79 K for guessing their median. In 11 temperatures of decomposition, many only bounds and none on Cu or Ni, it was off by 264 K (51%; +264 K), or 135 K (26%; +84 K) with graphite, against 66 K. Those figures count as 650 °C the 2 that didn't grow below that, and the 7 that didn't decompose (1 with graphite)."], "members": [{"member": "(CH3)2NNH2", "note": "None up to 923 K in rev-vdW-DF2, r²SCAN+rVV10, optB88-vdW and RPBE. With shared crowding, 723 K. The cycles already deposit from 698 K in rev-vdW-DF2 (solid C) and 773 K in r²SCAN+rVV10 (solid C), and only the favouring of that solid keeps this from counting. How much of it would form wasn't calculated. The precursor's carbon has no sink in the model's main runs, so any that stays shuts the face, and limits the growth by assumption. A lack of deposition by the precursor alone, or a window's upper end, is therefore no sign that it's stable. In the other limit, if its carbon can also become graphite with no barrier, which may be too easy, the precursor alone first goes on depositing at 250 °C in rev-vdW-DF2. Only bare C atoms and chains become graphite, so any other fragments can jam the face, and delay that by over 100 K."}, {"member": "(CH3)3CNH2", "note": "None up to 923 K in rev-vdW-DF2, r²SCAN+rVV10, optB88-vdW and RPBE. The precursor's carbon has no sink in the model's main runs, so any that stays shuts the face, and limits the growth by assumption. A lack of deposition by the precursor alone, or a window's upper end, is therefore no sign that it's stable. In the other limit, if its carbon can also become graphite with no barrier, which may be too easy, the precursor alone first goes on depositing at 250 °C in rev-vdW-DF2. Only bare C atoms and chains become graphite, so any other fragments can jam the face, and delay that by over 100 K."}, {"member": "CH3CH(CH3)OH", "note": "None up to 923 K in rev-vdW-DF2, r²SCAN+rVV10, optB88-vdW and RPBE. The precursor's carbon has no sink in the model's main runs, so any that stays shuts the face, and limits the growth by assumption. A lack of deposition by the precursor alone, or a window's upper end, is therefore no sign that it's stable. In the other limit, if its carbon can also become graphite with no barrier, which may be too easy, the precursor alone first goes on depositing at 250 °C in rev-vdW-DF2. Only bare C atoms and chains become graphite, so any other fragments can jam the face, and delay that by over 100 K."}, {"member": "CH3CH2I and then H2", "note": "None up to 923 K in rev-vdW-DF2, r²SCAN+rVV10, optB88-vdW and RPBE. The cycles already deposit from 748 K in rev-vdW-DF2 (solid C), 598 K in r²SCAN+rVV10 (solid C) and 923 K in optB88-vdW (solid C), and only the favouring of that solid keeps this from counting. How much of it would form wasn't calculated. The precursor's carbon has no sink in the model's main runs, so any that stays shuts the face, and limits the growth by assumption. A lack of deposition by the precursor alone, or a window's upper end, is therefore no sign that it's stable. In the other limit, if its carbon can also become graphite with no barrier, which may be too easy, the precursor alone first goes on depositing at 250 °C in rev-vdW-DF2. Only bare C atoms and chains become graphite, so any other fragments can jam the face, and delay that by over 100 K."}, {"member": "CH3CH2OH", "note": "None up to 923 K in rev-vdW-DF2, r²SCAN+rVV10, optB88-vdW and RPBE. The precursor's carbon has no sink in the model's main runs, so any that stays shuts the face, and limits the growth by assumption. A lack of deposition by the precursor alone, or a window's upper end, is therefore no sign that it's stable. In the other limit, if its carbon can also become graphite with no barrier, which may be too easy, the precursor alone first goes on depositing at 250 °C in rev-vdW-DF2. Only bare C atoms and chains become graphite, so any other fragments can jam the face, and delay that by over 100 K."}, {"member": "CH3OH", "note": "None up to 923 K in rev-vdW-DF2, r²SCAN+rVV10, optB88-vdW and RPBE. The precursor's carbon has no sink in the model's main runs, so any that stays shuts the face, and limits the growth by assumption. A lack of deposition by the precursor alone, or a window's upper end, is therefore no sign that it's stable. In the other limit, if its carbon can also become graphite with no barrier, which may be too easy, the precursor alone first goes on depositing at 250 °C in rev-vdW-DF2. Only bare C atoms and chains become graphite, so any other fragments can jam the face, and delay that by over 100 K."}, {"member": "H2", "note": "None up to 923 K in rev-vdW-DF2, r²SCAN+rVV10, optB88-vdW and RPBE. The cycles already deposit from 723 K in rev-vdW-DF2 (solid C), 598 K in r²SCAN+rVV10 (solid C) and 673 K in optB88-vdW (solid C), and only the favouring of that solid keeps this from counting. How much of it would form wasn't calculated. The precursor's carbon has no sink in the model's main runs, so any that stays shuts the face, and limits the growth by assumption. A lack of deposition by the precursor alone, or a window's upper end, is therefore no sign that it's stable. In the other limit, if its carbon can also become graphite with no barrier, which may be too easy, the precursor alone first goes on depositing at 250 °C in rev-vdW-DF2. Only bare C atoms and chains become graphite, so any other fragments can jam the face, and delay that by over 100 K."}, {"member": "H2O", "note": "None up to 923 K in RPBE. With shared crowding, none. The cycles already deposit from 573 K in rev-vdW-DF2 (solid C), 598 K in r²SCAN+rVV10 (solid C) and 548 K in optB88-vdW (solid C), and only the favouring of that solid keeps this from counting. How much of it would form wasn't calculated. At 375 °C rev-vdW-DF2 favours solid C after Ru(EtCp)2, by 0.64 eV an atom; and RuO2 after H2O, by 0.20 eV an atom. The model keeps such atoms on top, for another dose to remove, so a real film may be less pure, or that solid. The precursor's carbon has no sink in the model's main runs, so any that stays shuts the face, and limits the growth by assumption. A lack of deposition by the precursor alone, or a window's upper end, is therefore no sign that it's stable. In the other limit, if its carbon can also become graphite with no barrier, which may be too easy, the precursor alone first goes on depositing at 250 °C in rev-vdW-DF2. Only bare C atoms and chains become graphite, so any other fragments can jam the face, and delay that by over 100 K. At 300 °C in r²SCAN+rVV10 the cycles don't settle, but swing, and their mean is given. Such swings need the model's uniform layer, and may not be real.", "rev-vdW-DF2": 598.0, "r²SCAN+rVV10": 623.0, "optB88-vdW": 598.0}, {"member": "HCHO", "note": "None up to 923 K in rev-vdW-DF2, r²SCAN+rVV10, optB88-vdW and RPBE. The cycles already deposit from 798 K in rev-vdW-DF2 (solid C) and 823 K in r²SCAN+rVV10 (solid C), and only the favouring of that solid keeps this from counting. How much of it would form wasn't calculated. The precursor's carbon has no sink in the model's main runs, so any that stays shuts the face, and limits the growth by assumption. A lack of deposition by the precursor alone, or a window's upper end, is therefore no sign that it's stable. In the other limit, if its carbon can also become graphite with no barrier, which may be too easy, the precursor alone first goes on depositing at 250 °C in rev-vdW-DF2. Only bare C atoms and chains become graphite, so any other fragments can jam the face, and delay that by over 100 K."}, {"member": "HCOOH", "note": "None up to 923 K in RPBE. With shared crowding, none. The cycles already deposit from 623 K in rev-vdW-DF2 (solid C), 648 K in r²SCAN+rVV10 (solid C) and 623 K in optB88-vdW (solid C), and only the favouring of that solid keeps this from counting. How much of it would form wasn't calculated. At 400 °C rev-vdW-DF2 favours solid C after Ru(EtCp)2, by 0.67 eV an atom. The model keeps such atoms on top, for another dose to remove, so a real film may be less pure, or that solid. The precursor's carbon has no sink in the model's main runs, so any that stays shuts the face, and limits the growth by assumption. A lack of deposition by the precursor alone, or a window's upper end, is therefore no sign that it's stable. In the other limit, if its carbon can also become graphite with no barrier, which may be too easy, the precursor alone first goes on depositing at 250 °C in rev-vdW-DF2. Only bare C atoms and chains become graphite, so any other fragments can jam the face, and delay that by over 100 K.", "rev-vdW-DF2": 673.0, "r²SCAN+rVV10": 698.0, "optB88-vdW": 673.0}, {"member": "HI and then H2", "note": "None up to 923 K in rev-vdW-DF2, r²SCAN+rVV10, optB88-vdW and RPBE. The cycles already deposit from 723 K in rev-vdW-DF2 (solid C), 598 K in r²SCAN+rVV10 (solid C) and 673 K in optB88-vdW (solid C), and only the favouring of that solid keeps this from counting. How much of it would form wasn't calculated. The precursor's carbon has no sink in the model's main runs, so any that stays shuts the face, and limits the growth by assumption. A lack of deposition by the precursor alone, or a window's upper end, is therefore no sign that it's stable. In the other limit, if its carbon can also become graphite with no barrier, which may be too easy, the precursor alone first goes on depositing at 250 °C in rev-vdW-DF2. Only bare C atoms and chains become graphite, so any other fragments can jam the face, and delay that by over 100 K."}, {"member": "N2H4", "note": "None up to 923 K in RPBE. With shared crowding, 798 K. The cycles already deposit from 573 K in optB88-vdW (solid C), and only the favouring of that solid keeps this from counting. How much of it would form wasn't calculated. At 375 °C rev-vdW-DF2 favours solid C after Ru(EtCp)2, by 0.56 eV an atom. The model keeps such atoms on top, for another dose to remove, so a real film may be less pure, or that solid. The precursor's carbon has no sink in the model's main runs, so any that stays shuts the face, and limits the growth by assumption. A lack of deposition by the precursor alone, or a window's upper end, is therefore no sign that it's stable. In the other limit, if its carbon can also become graphite with no barrier, which may be too easy, the precursor alone first goes on depositing at 250 °C in rev-vdW-DF2. Only bare C atoms and chains become graphite, so any other fragments can jam the face, and delay that by over 100 K.", "rev-vdW-DF2": 623.0, "r²SCAN+rVV10": 673.0, "optB88-vdW": 598.0}, {"member": "N2O", "note": "None up to 923 K in RPBE. With shared crowding, none. The cycles already deposit from 573 K in rev-vdW-DF2 (solid C), 598 K in r²SCAN+rVV10 (solid C) and 573 K in optB88-vdW (solid C), and only the favouring of that solid keeps this from counting. How much of it would form wasn't calculated. At 375 °C rev-vdW-DF2 favours solid C after Ru(EtCp)2, by 0.63 eV an atom; and RuO2 after N2O, by 0.05 eV an atom. The model keeps such atoms on top, for another dose to remove, so a real film may be less pure, or that solid. The precursor's carbon has no sink in the model's main runs, so any that stays shuts the face, and limits the growth by assumption. A lack of deposition by the precursor alone, or a window's upper end, is therefore no sign that it's stable. In the other limit, if its carbon can also become graphite with no barrier, which may be too easy, the precursor alone first goes on depositing at 250 °C in rev-vdW-DF2. Only bare C atoms and chains become graphite, so any other fragments can jam the face, and delay that by over 100 K.", "rev-vdW-DF2": 598.0, "r²SCAN+rVV10": 623.0, "optB88-vdW": 598.0}, {"member": "NH3", "note": "None up to 923 K in RPBE. With shared crowding, 773 K. The cycles already deposit from 648 K in rev-vdW-DF2 (solid C), 698 K in r²SCAN+rVV10 (solid C) and 623 K in optB88-vdW (solid C), and only the favouring of that solid keeps this from counting. How much of it would form wasn't calculated. The precursor's carbon has no sink in the model's main runs, so any that stays shuts the face, and limits the growth by assumption. A lack of deposition by the precursor alone, or a window's upper end, is therefore no sign that it's stable. In the other limit, if its carbon can also become graphite with no barrier, which may be too easy, the precursor alone first goes on depositing at 250 °C in rev-vdW-DF2. Only bare C atoms and chains become graphite, so any other fragments can jam the face, and delay that by over 100 K.", "rev-vdW-DF2": 698.0, "r²SCAN+rVV10": 748.0, "optB88-vdW": 673.0}, {"member": "NH3 and then H2", "note": "None up to 923 K in RPBE. With shared crowding, 773 K. The cycles already deposit from 648 K in rev-vdW-DF2 (solid C), 598 K in r²SCAN+rVV10 (solid C) and 623 K in optB88-vdW (solid C), and only the favouring of that solid keeps this from counting. How much of it would form wasn't calculated. The precursor's carbon has no sink in the model's main runs, so any that stays shuts the face, and limits the growth by assumption. A lack of deposition by the precursor alone, or a window's upper end, is therefore no sign that it's stable. In the other limit, if its carbon can also become graphite with no barrier, which may be too easy, the precursor alone first goes on depositing at 250 °C in rev-vdW-DF2. Only bare C atoms and chains become graphite, so any other fragments can jam the face, and delay that by over 100 K.", "rev-vdW-DF2": 698.0, "r²SCAN+rVV10": 723.0, "optB88-vdW": 673.0}, {"member": "O2", "note": "None up to 923 K in RPBE. With shared crowding, none. The cycles already deposit from 523 K in rev-vdW-DF2 (solid RuO2), 548 K in r²SCAN+rVV10 (solid RuO2) and 548 K in optB88-vdW (solid RuO2), and only the favouring of that solid keeps this from counting. How much of it would form wasn't calculated. At 350 °C rev-vdW-DF2 favours solid C after Ru(EtCp)2, by 0.61 eV an atom; and RuO2 after O2, by 0.64 eV an atom. The model keeps such atoms on top, for another dose to remove, so a real film may be less pure, or that solid. The precursor's carbon has no sink in the model's main runs, so any that stays shuts the face, and limits the growth by assumption. A lack of deposition by the precursor alone, or a window's upper end, is therefore no sign that it's stable. In the other limit, if its carbon can also become graphite with no barrier, which may be too easy, the precursor alone first goes on depositing at 250 °C in rev-vdW-DF2. Only bare C atoms and chains become graphite, so any other fragments can jam the face, and delay that by over 100 K. RuO2 leaves as fast as its vapour pressure in the model allows at 500 °C in RPBE. That rate is an upper bound, and the pressure can be several powers of ten off, so any etching, onset or end of growth there is unsure. Up to 400 °C the film is etched as RuO4 in only some functionals (350 to 400 °C in RPBE), so that may be their error.", "rev-vdW-DF2": 573.0, "r²SCAN+rVV10": 623.0, "optB88-vdW": 598.0}, {"member": "O2 and then CH3OH", "note": "None up to 923 K in RPBE. With shared crowding, none. At 300 °C rev-vdW-DF2 favours solid C after Ru(EtCp)2, by 0.62 eV an atom; and RuO2 after O2, by 0.68 eV an atom; and C after CH3OH, by 0.31 eV an atom. The model keeps such atoms on top, for another dose to remove, so a real film may be less pure, or that solid. The precursor's carbon has no sink in the model's main runs, so any that stays shuts the face, and limits the growth by assumption. A lack of deposition by the precursor alone, or a window's upper end, is therefore no sign that it's stable. In the other limit, if its carbon can also become graphite with no barrier, which may be too easy, the precursor alone first goes on depositing at 250 °C in rev-vdW-DF2. Only bare C atoms and chains become graphite, so any other fragments can jam the face, and delay that by over 100 K. RuO2 leaves as fast as its vapour pressure in the model allows at 500 °C in RPBE. That rate is an upper bound, and the pressure can be several powers of ten off, so any etching, onset or end of growth there is unsure. Up to 400 °C the film is etched as RuO4 in only some functionals (325 to 400 °C in RPBE), so that may be their error.", "rev-vdW-DF2": 473.0, "r²SCAN+rVV10": 498.0, "optB88-vdW": 473.0}, {"member": "O2 and then H2", "note": "None up to 923 K in RPBE. With shared crowding, 798 K. At 300 °C rev-vdW-DF2 favours solid C after Ru(EtCp)2, by 0.58 eV an atom; and RuO2 after O2, by 0.68 eV an atom. The model keeps such atoms on top, for another dose to remove, so a real film may be less pure, or that solid. The precursor's carbon has no sink in the model's main runs, so any that stays shuts the face, and limits the growth by assumption. A lack of deposition by the precursor alone, or a window's upper end, is therefore no sign that it's stable. In the other limit, if its carbon can also become graphite with no barrier, which may be too easy, the precursor alone first goes on depositing at 250 °C in rev-vdW-DF2. Only bare C atoms and chains become graphite, so any other fragments can jam the face, and delay that by over 100 K. RuO2 leaves as fast as its vapour pressure in the model allows at 500 °C in RPBE. That rate is an upper bound, and the pressure can be several powers of ten off, so any etching, onset or end of growth there is unsure. Up to 400 °C the film is etched as RuO4 in only some functionals (350 to 400 °C in RPBE), so that may be their error.", "rev-vdW-DF2": 448.0, "r²SCAN+rVV10": 473.0, "optB88-vdW": 448.0}, {"member": "O2 and then NH3", "note": "None up to 923 K in RPBE. With shared crowding, 823 K. The cycles already deposit from 548 K in r²SCAN+rVV10 (solid RuO2) and 548 K in optB88-vdW (solid RuO2), and only the favouring of that solid keeps this from counting. How much of it would form wasn't calculated. At 350 °C rev-vdW-DF2 favours solid C after Ru(EtCp)2, by 0.61 eV an atom; and RuO2 after O2, by 0.64 eV an atom; and RuO2 after NH3, by 0.34 eV an atom. The model keeps such atoms on top, for another dose to remove, so a real film may be less pure, or that solid. The precursor's carbon has no sink in the model's main runs, so any that stays shuts the face, and limits the growth by assumption. A lack of deposition by the precursor alone, or a window's upper end, is therefore no sign that it's stable. In the other limit, if its carbon can also become graphite with no barrier, which may be too easy, the precursor alone first goes on depositing at 250 °C in rev-vdW-DF2. Only bare C atoms and chains become graphite, so any other fragments can jam the face, and delay that by over 100 K. RuO2 leaves as fast as its vapour pressure in the model allows at 500 °C in RPBE. That rate is an upper bound, and the pressure can be several powers of ten off, so any etching, onset or end of growth there is unsure. Up to 400 °C the film is etched as RuO4 in only some functionals (350 to 400 °C in RPBE), so that may be their error.", "rev-vdW-DF2": 473.0, "r²SCAN+rVV10": 623.0, "optB88-vdW": 598.0}, {"member": "O3", "note": "None up to 923 K in RPBE. With shared crowding, none. The cycles already deposit from 523 K in rev-vdW-DF2 (solid RuO2), 548 K in r²SCAN+rVV10 (solid RuO2) and 548 K in optB88-vdW (solid RuO2), and only the favouring of that solid keeps this from counting. How much of it would form wasn't calculated. At 350 °C rev-vdW-DF2 favours solid C after Ru(EtCp)2, by 0.61 eV an atom; and RuO2 after O3, by 0.77 eV an atom. The model keeps such atoms on top, for another dose to remove, so a real film may be less pure, or that solid. The precursor's carbon has no sink in the model's main runs, so any that stays shuts the face, and limits the growth by assumption. A lack of deposition by the precursor alone, or a window's upper end, is therefore no sign that it's stable. In the other limit, if its carbon can also become graphite with no barrier, which may be too easy, the precursor alone first goes on depositing at 250 °C in rev-vdW-DF2. Only bare C atoms and chains become graphite, so any other fragments can jam the face, and delay that by over 100 K. Up to 400 °C the film is etched as RuO4 in only some functionals (350 to 400 °C in RPBE), so that may be their error.", "rev-vdW-DF2": 573.0, "r²SCAN+rVV10": 623.0, "optB88-vdW": 598.0}, {"member": "O3 and then H2", "note": "None up to 923 K in RPBE. With shared crowding, 798 K. At 300 °C rev-vdW-DF2 favours solid C after Ru(EtCp)2, by 0.58 eV an atom; and RuO2 after O3, by 0.80 eV an atom. The model keeps such atoms on top, for another dose to remove, so a real film may be less pure, or that solid. The precursor's carbon has no sink in the model's main runs, so any that stays shuts the face, and limits the growth by assumption. A lack of deposition by the precursor alone, or a window's upper end, is therefore no sign that it's stable. In the other limit, if its carbon can also become graphite with no barrier, which may be too easy, the precursor alone first goes on depositing at 250 °C in rev-vdW-DF2. Only bare C atoms and chains become graphite, so any other fragments can jam the face, and delay that by over 100 K. Up to 400 °C the film is etched as RuO4 in only some functionals (350 to 400 °C in RPBE), so that may be their error.", "rev-vdW-DF2": 448.0, "r²SCAN+rVV10": 473.0, "optB88-vdW": 448.0}, {"member": "chd", "note": "None up to 923 K in rev-vdW-DF2, r²SCAN+rVV10, optB88-vdW and RPBE. The precursor's carbon has no sink in the model's main runs, so any that stays shuts the face, and limits the growth by assumption. A lack of deposition by the precursor alone, or a window's upper end, is therefore no sign that it's stable. In the other limit, if its carbon can also become graphite with no barrier, which may be too easy, the precursor alone first goes on depositing at 250 °C in rev-vdW-DF2. Only bare C atoms and chains become graphite, so any other fragments can jam the face, and delay that by over 100 K."}], "agreement": {"margin": 25.0, "all methods": {"on_each_member's_sign": {"agree": 12, "disagree": 0}, "on_each_pair's_order": {"agree": 41, "disagree": 0, "too_close_to_tell": 25}}, "r²SCAN+rVV10 against rev-vdW-DF2": {"on_each_member's_sign": {"agree": 12, "disagree": 0}, "on_each_pair's_order": {"agree": 44, "disagree": 0, "too_close_to_tell": 22}, "mean_difference": 43.8, "mean_absolute_difference_as_percent_of_the_mean_size": 7.6, "mean_absolute_difference_in_changes_between_members_as_percent_of_their_mean_size": 27.2}, "optB88-vdW against rev-vdW-DF2": {"on_each_member's_sign": {"agree": 12, "disagree": 0}, "on_each_pair's_order": {"agree": 42, "disagree": 0, "too_close_to_tell": 24}, "mean_difference": 8.33, "mean_absolute_difference_as_percent_of_the_mean_size": 3.6, "mean_absolute_difference_in_changes_between_members_as_percent_of_their_mean_size": 33.8}}}, {"quantity": "the width of the film's window of self-limited growth up to 400 °C, in K (25 for each temperature in it)", "methods_and_checks": ["Our own mean-field simulations of thermal ALD on one face of the film, every 25 °C from 50 to 650 °C, with rate constants from plane-wave DFT: rev-vdW-DF2's structures and vibrations, and each functional's single points. Doses are 10 Pa of the precursor for 2 s and 100 Pa of each co-reactant for 10 s. optB88-vdW is close kin to rev-vdW-DF2, and RPBE has no dispersion, which can give a molecule a false barrier to landing. The model has only the film's own surface and buries free carbon only where a quantity says so, so it can miss the decomposition that ends a real window. It assumes that by-products never return, so that an uphill cycle can run, that a dose of Si or B limits itself, and that just one layer of a compound film can react in a cycle, and mixes freely. It also assumes that H and a co-reactant's own species don't crowd the precursor's, though in DFT's layers they do. Many windows rest on that, so a note gives rev-vdW-DF2's value with shared crowding where it differs. Each cycle has its own list of steps, whose choice can change a carbon-bearing precursor's growth hundreds of times, and decide whether there is any. A full layer can jam, since a step's products need their whole size in it, which can give a false lack of growth. Growth can be very sensitive to those sizes: making one residue 7% smaller cut one cycle's a hundredfold, and giving fragments that differ only in H their own sizes, in place of one, moved some onsets by over 200 K, in several functionals alike. Growth counts as the film's where it's near its composition, the precursor doesn't go on depositing with its residues, and no one foreign solid stays favoured, with over one atom a nm² of its foreign elements on the face, through all the doses (in unlimited growth, the precursor's) of the last cycle, or of most of the last ones where they swing. One usually is after some dose, so a real film may be impure. Growth doesn't count as self-limited where a longer dose of the precursor, or of a co-reactant with Al or Zn, was found to raise the deposit steeply, to several layers. All four functionals put every checked deposition from a halide, a carbonyl or RuO4 too far uphill, by about half of its enthalpy's mean size, so a lack of growth, or etching, may be false even where they agree. This model missed our pass mark against published processes (70% of each outcome right, and temperatures within 50 K, better than guessing their median and 75% in order). So did an earlier version, whose cases guided its changes. It ran at its own doses, on flat faces, and is fitted to no case, but wasn't built blind to any. Growth counted, self-limited or not, at any temperature that the paper tried, unless one foreign solid stayed favoured. The figures are rev-vdW-DF2's. Its new cases are too few for a pass. Of 6 processes that grew the metal, it grew it in 3, but all of those are just old cases with one more dose. In 6 that grew an oxide or a nitride, it grew no metal, but nothing else either. For 7 precursors, its temperatures of decomposition were a mean 219 K from the published ones (42% of the absolute temperature; +162 K with its sign), or 120 K (23%; +40 K) if their carbon can become graphite, against 85 K for guessing their median. Many of the published ones are only upper bounds, and one is disputed. On the old cases, which are no test of the changes, it grew the metal in 19 of the 24 that did (RPBE in 4, and rev-vdW-DF2 in 2 if every adsorbate crowds every other), and wrongly in 3 of the 11 that didn't. It was off by 78 K (16%; +58 K) in 18 lowest reported temperatures of growth, against 47 K for guessing, and by 267 K (50%; +255 K) in 8 of decomposition, or 126 K (24%; +37 K) with graphite, against 86 K. Temperatures outside 50 to 650 °C count as those ends, and without graphite 9 of the 15 precursors didn't decompose below 650 °C. Most of the processes that grew the metal burn the ligands of Ru, Rh or Ir, and none confirms the model's growth from a chloride, or of a silicide or an aluminide. The model also missed our pass mark on published processes for Co, Cu, Ni, Pt, W and four nitrides, with no silicide or aluminide among them. They were listed beforehand, but the model was then changed after runs on closely related cycles, and a few weren't calculated. In rev-vdW-DF2 it grew the metal in 13 of 15 that did (7 if every adsorbate crowds every other, and 4 in RPBE), though two of those were only a Cu precursor's own decomposition. The count stayed at 13 until more of nitrogen's steps were added, which made it 14, but that came after these results had been seen, so the gain is no test. It grew the metal in just 2 of 12 more that had been set aside as poorer tests. It grew a conducting nitride in 2 of 10 that did, and only from 450 °C. Of 28 that gave an oxide, another nitride or nothing, it wrongly grew the conductor in 11 (4 with that crowding), and nothing in 14. With O₂ or O₃ as the only co-reactant, all 12 processes of Co, Cu, Ni and W really gave oxides, but it gave the metal in 7. It was off by a mean 122 K (23% of the absolute temperature; +89 K with its sign) in 11 lowest reported temperatures of growth, most of all on the nitrides, against 79 K for guessing their median. In 11 temperatures of decomposition, many only bounds and none on Cu or Ni, it was off by 264 K (51%; +264 K), or 135 K (26%; +84 K) with graphite, against 66 K. Those figures count as 650 °C the 2 that didn't grow below that, and the 7 that didn't decompose (1 with graphite)."], "members": [{"member": "(CH3)2NNH2", "note": "The precursor's carbon has no sink in the model's main runs, so any that stays shuts the face, and limits the growth by assumption. A lack of deposition by the precursor alone, or a window's upper end, is therefore no sign that it's stable. In the other limit, if its carbon can also become graphite with no barrier, which may be too easy, the precursor alone first goes on depositing at 250 °C in rev-vdW-DF2. Only bare C atoms and chains become graphite, so any other fragments can jam the face, and delay that by over 100 K.", "rev-vdW-DF2": 0.0, "r²SCAN+rVV10": 0.0, "optB88-vdW": 0.0, "RPBE": 0.0}, {"member": "(CH3)3CNH2", "note": "The precursor's carbon has no sink in the model's main runs, so any that stays shuts the face, and limits the growth by assumption. A lack of deposition by the precursor alone, or a window's upper end, is therefore no sign that it's stable. In the other limit, if its carbon can also become graphite with no barrier, which may be too easy, the precursor alone first goes on depositing at 250 °C in rev-vdW-DF2. Only bare C atoms and chains become graphite, so any other fragments can jam the face, and delay that by over 100 K.", "rev-vdW-DF2": 0.0, "r²SCAN+rVV10": 0.0, "optB88-vdW": 0.0, "RPBE": 0.0}, {"member": "CH3CH(CH3)OH", "note": "The precursor's carbon has no sink in the model's main runs, so any that stays shuts the face, and limits the growth by assumption. A lack of deposition by the precursor alone, or a window's upper end, is therefore no sign that it's stable. In the other limit, if its carbon can also become graphite with no barrier, which may be too easy, the precursor alone first goes on depositing at 250 °C in rev-vdW-DF2. Only bare C atoms and chains become graphite, so any other fragments can jam the face, and delay that by over 100 K.", "rev-vdW-DF2": 0.0, "r²SCAN+rVV10": 0.0, "optB88-vdW": 0.0, "RPBE": 0.0}, {"member": "CH3CH2I and then H2", "note": "The precursor's carbon has no sink in the model's main runs, so any that stays shuts the face, and limits the growth by assumption. A lack of deposition by the precursor alone, or a window's upper end, is therefore no sign that it's stable. In the other limit, if its carbon can also become graphite with no barrier, which may be too easy, the precursor alone first goes on depositing at 250 °C in rev-vdW-DF2. Only bare C atoms and chains become graphite, so any other fragments can jam the face, and delay that by over 100 K.", "rev-vdW-DF2": 0.0, "r²SCAN+rVV10": 0.0, "optB88-vdW": 0.0, "RPBE": 0.0}, {"member": "CH3CH2OH", "note": "The precursor's carbon has no sink in the model's main runs, so any that stays shuts the face, and limits the growth by assumption. A lack of deposition by the precursor alone, or a window's upper end, is therefore no sign that it's stable. In the other limit, if its carbon can also become graphite with no barrier, which may be too easy, the precursor alone first goes on depositing at 250 °C in rev-vdW-DF2. Only bare C atoms and chains become graphite, so any other fragments can jam the face, and delay that by over 100 K.", "rev-vdW-DF2": 0.0, "r²SCAN+rVV10": 0.0, "optB88-vdW": 0.0, "RPBE": 0.0}, {"member": "CH3OH", "note": "The precursor's carbon has no sink in the model's main runs, so any that stays shuts the face, and limits the growth by assumption. A lack of deposition by the precursor alone, or a window's upper end, is therefore no sign that it's stable. In the other limit, if its carbon can also become graphite with no barrier, which may be too easy, the precursor alone first goes on depositing at 250 °C in rev-vdW-DF2. Only bare C atoms and chains become graphite, so any other fragments can jam the face, and delay that by over 100 K.", "rev-vdW-DF2": 0.0, "r²SCAN+rVV10": 0.0, "optB88-vdW": 0.0, "RPBE": 0.0}, {"member": "H2", "note": "The precursor's carbon has no sink in the model's main runs, so any that stays shuts the face, and limits the growth by assumption. A lack of deposition by the precursor alone, or a window's upper end, is therefore no sign that it's stable. In the other limit, if its carbon can also become graphite with no barrier, which may be too easy, the precursor alone first goes on depositing at 250 °C in rev-vdW-DF2. Only bare C atoms and chains become graphite, so any other fragments can jam the face, and delay that by over 100 K.", "rev-vdW-DF2": 0.0, "r²SCAN+rVV10": 0.0, "optB88-vdW": 0.0, "RPBE": 0.0}, {"member": "H2O", "note": "With shared crowding, 0 K. The precursor's own deposition leaves 0 K of rev-vdW-DF2's window if its carbon can also become graphite with no barrier. At 375 °C rev-vdW-DF2 favours solid C after Ru(EtCp)2, by 0.64 eV an atom; and RuO2 after H2O, by 0.20 eV an atom. The model keeps such atoms on top, for another dose to remove, so a real film may be less pure, or that solid. The precursor's carbon has no sink in the model's main runs, so any that stays shuts the face, and limits the growth by assumption. A lack of deposition by the precursor alone, or a window's upper end, is therefore no sign that it's stable. In the other limit, if its carbon can also become graphite with no barrier, which may be too easy, the precursor alone first goes on depositing at 250 °C in rev-vdW-DF2. Only bare C atoms and chains become graphite, so any other fragments can jam the face, and delay that by over 100 K. At 300 °C in r²SCAN+rVV10 the cycles don't settle, but swing, and their mean is given. Such swings need the model's uniform layer, and may not be real.", "rev-vdW-DF2": 100.0, "r²SCAN+rVV10": 75.0, "optB88-vdW": 100.0, "RPBE": 0.0}, {"member": "HCHO", "note": "The precursor's carbon has no sink in the model's main runs, so any that stays shuts the face, and limits the growth by assumption. A lack of deposition by the precursor alone, or a window's upper end, is therefore no sign that it's stable. In the other limit, if its carbon can also become graphite with no barrier, which may be too easy, the precursor alone first goes on depositing at 250 °C in rev-vdW-DF2. Only bare C atoms and chains become graphite, so any other fragments can jam the face, and delay that by over 100 K.", "rev-vdW-DF2": 0.0, "r²SCAN+rVV10": 0.0, "optB88-vdW": 0.0, "RPBE": 0.0}, {"member": "HCOOH", "note": "With shared crowding, 0 K. The precursor's own deposition leaves 0 K of rev-vdW-DF2's window if its carbon can also become graphite with no barrier. At 400 °C rev-vdW-DF2 favours solid C after Ru(EtCp)2, by 0.67 eV an atom. The model keeps such atoms on top, for another dose to remove, so a real film may be less pure, or that solid. The precursor's carbon has no sink in the model's main runs, so any that stays shuts the face, and limits the growth by assumption. A lack of deposition by the precursor alone, or a window's upper end, is therefore no sign that it's stable. In the other limit, if its carbon can also become graphite with no barrier, which may be too easy, the precursor alone first goes on depositing at 250 °C in rev-vdW-DF2. Only bare C atoms and chains become graphite, so any other fragments can jam the face, and delay that by over 100 K.", "rev-vdW-DF2": 25.0, "r²SCAN+rVV10": 0.0, "optB88-vdW": 25.0, "RPBE": 0.0}, {"member": "HI and then H2", "note": "The precursor's carbon has no sink in the model's main runs, so any that stays shuts the face, and limits the growth by assumption. A lack of deposition by the precursor alone, or a window's upper end, is therefore no sign that it's stable. In the other limit, if its carbon can also become graphite with no barrier, which may be too easy, the precursor alone first goes on depositing at 250 °C in rev-vdW-DF2. Only bare C atoms and chains become graphite, so any other fragments can jam the face, and delay that by over 100 K.", "rev-vdW-DF2": 0.0, "r²SCAN+rVV10": 0.0, "optB88-vdW": 0.0, "RPBE": 0.0}, {"member": "N2H4", "note": "With shared crowding, 0 K. The precursor's own deposition leaves 0 K of rev-vdW-DF2's window if its carbon can also become graphite with no barrier. At 375 °C rev-vdW-DF2 favours solid C after Ru(EtCp)2, by 0.56 eV an atom. The model keeps such atoms on top, for another dose to remove, so a real film may be less pure, or that solid. The precursor's carbon has no sink in the model's main runs, so any that stays shuts the face, and limits the growth by assumption. A lack of deposition by the precursor alone, or a window's upper end, is therefore no sign that it's stable. In the other limit, if its carbon can also become graphite with no barrier, which may be too easy, the precursor alone first goes on depositing at 250 °C in rev-vdW-DF2. Only bare C atoms and chains become graphite, so any other fragments can jam the face, and delay that by over 100 K.", "rev-vdW-DF2": 75.0, "r²SCAN+rVV10": 25.0, "optB88-vdW": 100.0, "RPBE": 0.0}, {"member": "N2O", "note": "With shared crowding, 0 K. The precursor's own deposition leaves 0 K of rev-vdW-DF2's window if its carbon can also become graphite with no barrier. At 375 °C rev-vdW-DF2 favours solid C after Ru(EtCp)2, by 0.63 eV an atom; and RuO2 after N2O, by 0.05 eV an atom. The model keeps such atoms on top, for another dose to remove, so a real film may be less pure, or that solid. The precursor's carbon has no sink in the model's main runs, so any that stays shuts the face, and limits the growth by assumption. A lack of deposition by the precursor alone, or a window's upper end, is therefore no sign that it's stable. In the other limit, if its carbon can also become graphite with no barrier, which may be too easy, the precursor alone first goes on depositing at 250 °C in rev-vdW-DF2. Only bare C atoms and chains become graphite, so any other fragments can jam the face, and delay that by over 100 K.", "rev-vdW-DF2": 100.0, "r²SCAN+rVV10": 75.0, "optB88-vdW": 100.0, "RPBE": 0.0}, {"member": "NH3", "note": "The precursor's carbon has no sink in the model's main runs, so any that stays shuts the face, and limits the growth by assumption. A lack of deposition by the precursor alone, or a window's upper end, is therefore no sign that it's stable. In the other limit, if its carbon can also become graphite with no barrier, which may be too easy, the precursor alone first goes on depositing at 250 °C in rev-vdW-DF2. Only bare C atoms and chains become graphite, so any other fragments can jam the face, and delay that by over 100 K.", "rev-vdW-DF2": 0.0, "r²SCAN+rVV10": 0.0, "optB88-vdW": 25.0, "RPBE": 0.0}, {"member": "NH3 and then H2", "note": "The precursor's carbon has no sink in the model's main runs, so any that stays shuts the face, and limits the growth by assumption. A lack of deposition by the precursor alone, or a window's upper end, is therefore no sign that it's stable. In the other limit, if its carbon can also become graphite with no barrier, which may be too easy, the precursor alone first goes on depositing at 250 °C in rev-vdW-DF2. Only bare C atoms and chains become graphite, so any other fragments can jam the face, and delay that by over 100 K.", "rev-vdW-DF2": 0.0, "r²SCAN+rVV10": 0.0, "optB88-vdW": 25.0, "RPBE": 0.0}, {"member": "O2", "note": "With shared crowding, 0 K. The precursor's own deposition leaves 0 K of rev-vdW-DF2's window if its carbon can also become graphite with no barrier. At 350 °C rev-vdW-DF2 favours solid C after Ru(EtCp)2, by 0.61 eV an atom; and RuO2 after O2, by 0.64 eV an atom. The model keeps such atoms on top, for another dose to remove, so a real film may be less pure, or that solid. The precursor's carbon has no sink in the model's main runs, so any that stays shuts the face, and limits the growth by assumption. A lack of deposition by the precursor alone, or a window's upper end, is therefore no sign that it's stable. In the other limit, if its carbon can also become graphite with no barrier, which may be too easy, the precursor alone first goes on depositing at 250 °C in rev-vdW-DF2. Only bare C atoms and chains become graphite, so any other fragments can jam the face, and delay that by over 100 K. RuO2 leaves as fast as its vapour pressure in the model allows at 500 °C in RPBE. That rate is an upper bound, and the pressure can be several powers of ten off, so any etching, onset or end of growth there is unsure. Up to 400 °C the film is etched as RuO4 in only some functionals (350 to 400 °C in RPBE), so that may be their error.", "rev-vdW-DF2": 125.0, "r²SCAN+rVV10": 75.0, "optB88-vdW": 100.0, "RPBE": 0.0}, {"member": "O2 and then CH3OH", "note": "With shared crowding, 0 K. The precursor's own deposition leaves 50 K of rev-vdW-DF2's window if its carbon can also become graphite with no barrier. At 300 °C rev-vdW-DF2 favours solid C after Ru(EtCp)2, by 0.62 eV an atom; and RuO2 after O2, by 0.68 eV an atom; and C after CH3OH, by 0.31 eV an atom. The model keeps such atoms on top, for another dose to remove, so a real film may be less pure, or that solid. The precursor's carbon has no sink in the model's main runs, so any that stays shuts the face, and limits the growth by assumption. A lack of deposition by the precursor alone, or a window's upper end, is therefore no sign that it's stable. In the other limit, if its carbon can also become graphite with no barrier, which may be too easy, the precursor alone first goes on depositing at 250 °C in rev-vdW-DF2. Only bare C atoms and chains become graphite, so any other fragments can jam the face, and delay that by over 100 K. RuO2 leaves as fast as its vapour pressure in the model allows at 500 °C in RPBE. That rate is an upper bound, and the pressure can be several powers of ten off, so any etching, onset or end of growth there is unsure. Up to 400 °C the film is etched as RuO4 in only some functionals (325 to 400 °C in RPBE), so that may be their error.", "rev-vdW-DF2": 225.0, "r²SCAN+rVV10": 200.0, "optB88-vdW": 225.0, "RPBE": 0.0}, {"member": "O2 and then H2", "note": "With shared crowding, 0 K. The precursor's own deposition leaves 75 K of rev-vdW-DF2's window if its carbon can also become graphite with no barrier. At 300 °C rev-vdW-DF2 favours solid C after Ru(EtCp)2, by 0.58 eV an atom; and RuO2 after O2, by 0.68 eV an atom. The model keeps such atoms on top, for another dose to remove, so a real film may be less pure, or that solid. The precursor's carbon has no sink in the model's main runs, so any that stays shuts the face, and limits the growth by assumption. A lack of deposition by the precursor alone, or a window's upper end, is therefore no sign that it's stable. In the other limit, if its carbon can also become graphite with no barrier, which may be too easy, the precursor alone first goes on depositing at 250 °C in rev-vdW-DF2. Only bare C atoms and chains become graphite, so any other fragments can jam the face, and delay that by over 100 K. RuO2 leaves as fast as its vapour pressure in the model allows at 500 °C in RPBE. That rate is an upper bound, and the pressure can be several powers of ten off, so any etching, onset or end of growth there is unsure. Up to 400 °C the film is etched as RuO4 in only some functionals (350 to 400 °C in RPBE), so that may be their error.", "rev-vdW-DF2": 250.0, "r²SCAN+rVV10": 225.0, "optB88-vdW": 250.0, "RPBE": 0.0}, {"member": "O2 and then NH3", "note": "With shared crowding, 0 K. The precursor's own deposition leaves 25 K of rev-vdW-DF2's window if its carbon can also become graphite with no barrier. At 350 °C rev-vdW-DF2 favours solid C after Ru(EtCp)2, by 0.61 eV an atom; and RuO2 after O2, by 0.64 eV an atom; and RuO2 after NH3, by 0.34 eV an atom. The model keeps such atoms on top, for another dose to remove, so a real film may be less pure, or that solid. The precursor's carbon has no sink in the model's main runs, so any that stays shuts the face, and limits the growth by assumption. A lack of deposition by the precursor alone, or a window's upper end, is therefore no sign that it's stable. In the other limit, if its carbon can also become graphite with no barrier, which may be too easy, the precursor alone first goes on depositing at 250 °C in rev-vdW-DF2. Only bare C atoms and chains become graphite, so any other fragments can jam the face, and delay that by over 100 K. RuO2 leaves as fast as its vapour pressure in the model allows at 500 °C in RPBE. That rate is an upper bound, and the pressure can be several powers of ten off, so any etching, onset or end of growth there is unsure. Up to 400 °C the film is etched as RuO4 in only some functionals (350 to 400 °C in RPBE), so that may be their error.", "rev-vdW-DF2": 150.0, "r²SCAN+rVV10": 75.0, "optB88-vdW": 100.0, "RPBE": 0.0}, {"member": "O3", "note": "With shared crowding, 0 K. The precursor's own deposition leaves 0 K of rev-vdW-DF2's window if its carbon can also become graphite with no barrier. At 350 °C rev-vdW-DF2 favours solid C after Ru(EtCp)2, by 0.61 eV an atom; and RuO2 after O3, by 0.77 eV an atom. The model keeps such atoms on top, for another dose to remove, so a real film may be less pure, or that solid. The precursor's carbon has no sink in the model's main runs, so any that stays shuts the face, and limits the growth by assumption. A lack of deposition by the precursor alone, or a window's upper end, is therefore no sign that it's stable. In the other limit, if its carbon can also become graphite with no barrier, which may be too easy, the precursor alone first goes on depositing at 250 °C in rev-vdW-DF2. Only bare C atoms and chains become graphite, so any other fragments can jam the face, and delay that by over 100 K. Up to 400 °C the film is etched as RuO4 in only some functionals (350 to 400 °C in RPBE), so that may be their error.", "rev-vdW-DF2": 125.0, "r²SCAN+rVV10": 75.0, "optB88-vdW": 100.0, "RPBE": 0.0}, {"member": "O3 and then H2", "note": "With shared crowding, 0 K. The precursor's own deposition leaves 75 K of rev-vdW-DF2's window if its carbon can also become graphite with no barrier. At 300 °C rev-vdW-DF2 favours solid C after Ru(EtCp)2, by 0.58 eV an atom; and RuO2 after O3, by 0.80 eV an atom. The model keeps such atoms on top, for another dose to remove, so a real film may be less pure, or that solid. The precursor's carbon has no sink in the model's main runs, so any that stays shuts the face, and limits the growth by assumption. A lack of deposition by the precursor alone, or a window's upper end, is therefore no sign that it's stable. In the other limit, if its carbon can also become graphite with no barrier, which may be too easy, the precursor alone first goes on depositing at 250 °C in rev-vdW-DF2. Only bare C atoms and chains become graphite, so any other fragments can jam the face, and delay that by over 100 K. Up to 400 °C the film is etched as RuO4 in only some functionals (350 to 400 °C in RPBE), so that may be their error.", "rev-vdW-DF2": 250.0, "r²SCAN+rVV10": 225.0, "optB88-vdW": 250.0, "RPBE": 0.0}, {"member": "chd", "note": "The precursor's carbon has no sink in the model's main runs, so any that stays shuts the face, and limits the growth by assumption. A lack of deposition by the precursor alone, or a window's upper end, is therefore no sign that it's stable. In the other limit, if its carbon can also become graphite with no barrier, which may be too easy, the precursor alone first goes on depositing at 250 °C in rev-vdW-DF2. Only bare C atoms and chains become graphite, so any other fragments can jam the face, and delay that by over 100 K.", "rev-vdW-DF2": 0.0, "r²SCAN+rVV10": 0.0, "optB88-vdW": 0.0, "RPBE": 0.0}], "agreement": {"margin": 25.0, "all methods but RPBE": {"on_each_member's_sign": {"agree": 8, "disagree": 0, "too_close_to_tell": 14}, "on_each_pair's_order": {"agree": 122, "disagree": 0, "too_close_to_tell": 109}}, "all methods": {"on_each_member's_sign": {"agree": 0, "disagree": 0, "too_close_to_tell": 22}, "on_each_pair's_order": {"agree": 0, "disagree": 0, "too_close_to_tell": 231}}, "r²SCAN+rVV10 against rev-vdW-DF2": {"on_each_member's_sign": {"agree": 8, "disagree": 0, "too_close_to_tell": 14}, "on_each_pair's_order": {"agree": 125, "disagree": 0, "too_close_to_tell": 106}, "mean_difference": -17.0, "mean_absolute_difference_as_percent_of_the_mean_size": 26.3, "mean_absolute_difference_in_changes_between_members_as_percent_of_their_mean_size": 25.2}, "optB88-vdW against rev-vdW-DF2": {"on_each_member's_sign": {"agree": 9, "disagree": 0, "too_close_to_tell": 13}, "on_each_pair's_order": {"agree": 135, "disagree": 0, "too_close_to_tell": 96}, "mean_difference": -1.14, "mean_absolute_difference_as_percent_of_the_mean_size": 12.3, "mean_absolute_difference_in_changes_between_members_as_percent_of_their_mean_size": 16.0}, "RPBE against rev-vdW-DF2": {"on_each_member's_sign": {"agree": 0, "disagree": 0, "too_close_to_tell": 22}, "on_each_pair's_order": {"agree": 0, "disagree": 0, "too_close_to_tell": 231}, "mean_difference": -64.8, "mean_absolute_difference_as_percent_of_the_mean_size": 100.0, "mean_absolute_difference_in_changes_between_members_as_percent_of_their_mean_size": 100.0}}}]}